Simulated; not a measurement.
{"material": "P-42m AgIn₅Se₈(001) on I4₁/amd BaCu₂O₂(001)", "family": "junctions of semiconductors and insulators", "design": {"substrate": "BaCu2O2", "film": "AgIn5Se8", "fit": 1}, "method": "One abrupt interface between two stoichiometric slabs in vacuum, at 0 K, with the film strained to the substrate. Indices are on the axes of each space group's standard setting. Each crystal was relaxed beforehand in r²SCAN+rVV10 in VASP. The learned potential PET-MAD ranked its faces and endings, and with D3 chose the arrangement, and but for magnetic metals and some other magnets set the film's thinning and inner displacements and each slab's far face, which DFT holds as they are. r²SCAN+rVV10 in our DFT code (PAW, 480 eV, dipole correction) relaxed up to 6 Å on each side of the interface, and the same atoms of each slab alone, for up to three pairs of endings. The values are those of the pair with the highest work of separation less the cost of its two cuts, which is the potential's less what the bare slabs gain in DFT. Band edges are those of the unstrained bulk crystals in HSE06, plus any spin–orbit shift from r²SCAN in VASP, lined up by the atoms' potentials in each slab's middle, and followed to the interface along any field there.", "check_against_measurements": {"summary": "The valence offsets were compared with published measurements on 103 pairs, whatever face was measured, and the conduction offsets on 40, many of them derived from measured gaps. They were 0.91 and 0.93 eV off (root mean square). Half of the valence offsets were within 0.38 eV, but 19 missed by over 1 eV, and the worst by 3.9 eV. Sorted afterwards, those with a face that is said to be made neutral by a partly filled plane, or with a warning of a field, did no better than predicting no change, and those with a gap of over 6 eV were about 1.2 eV off. The work and the dipole are unchecked. About a fifth of the library was added after this comparison: most of its magnets, ordered alloys and semimetals, every crystal of over 24 atoms, and those with Pr, Nd or a noble gas.", "properties": {"valence offset": {"bar": "missed, with a mean error in a change of 0.92 eV, against a bar of 0.35 and 1.76 for predicting no change", "least_change_taken_as_resolved": "0.95 eV"}, "conduction offset": {"bar": "missed, with a mean error in a change of 0.70 eV, against a bar of 0.35 and 1.42 for predicting no change", "least_change_taken_as_resolved": "0.95 eV"}}}, "known_limit": "Our DFT code often warns that a k-mesh, which is shifted off Γ, lacks the crystal's symmetry. For 107 bulk crystals with that warning, the HSE06 gaps were within 0.1 eV of VASP's. Its effect on the slabs is untested.", "warnings": ["Nothing tests how far the two crystals would react in time, or whether this interface could be grown. Other faces, endings or oxygen contents can give very different values."], "caution": "Some of these results are doubtful; see the notes after them.", "substrate": {"formula": "BaCu2O2", "space_group": "I4_1/amd", "lattice_lengths_A": [5.693, 5.693, 10.027], "face": "(001)", "cells_in_the_ending": 1, "outer_planes_before_relaxing": "Cu, BaO₂ at 1.3 Å, Cu₂ at 2.5 Å (the cut goes through a plane of Cu₂, and leaves it partly filled, with Cu)", "on_the_relaxed_bare_face": "each element's outermost atom lies at a depth of 0.0 Å for O, 0.0 Å for Ba and 0.0 Å for Cu", "hse06_gap_eV": 2.58, "r2scan_rvv10_gap_without_spin_orbit_coupling_eV": 1.58, "spin_orbit_coupling_included": true, "bare_ionisation_energy_eV": 4.2, "bare_electron_affinity_eV": 1.62}, "film": {"formula": "AgIn5Se8", "space_group": "P-42m", "lattice_lengths_A": [5.809, 5.809, 11.733], "face": "(001)", "cells_in_the_ending": 2, "outer_planes_before_relaxing": "Ag, Se₄ at 1.4 Å, In₄ at 2.9 Å", "on_the_relaxed_bare_face": "each element's outermost atom lies at a depth of 0.0 Å for Ag, 0.2 Å for Se and 1.7 Å for In", "note": "The lattice lengths are the unstrained crystal's, and the bare levels the strained film's.", "hse06_gap_eV": 1.18, "r2scan_rvv10_gap_without_spin_orbit_coupling_eV": 0.64, "spin_orbit_coupling_included": true, "bare_ionisation_energy_eV": 6.01, "bare_electron_affinity_eV": 4.83}, "fit": "2 cells of AgIn₅Se₈(001) on 2 of BaCu₂O₂(001), with [100] along [100], in 64.8 Å² and 136 atoms; the film is strained by −2.0% and −2.0% in the plane and +2.5% along its normal", "values": {"valence_offset_eV": -0.89, "conduction_offset_eV": -2.3, "work_of_separation_J_per_m2": 0.9, "shortest_distance_across_A": 2.2, "interface_dipole_eV": 0.92, "alignment": "staggered (type II), with the lower conduction edge in AgIn₅Se₈ and the higher valence edge in BaCu₂O₂"}, "standard_errors": {"valence_offset_eV": 0.2, "conduction_offset_eV": 0.2, "interface_dipole_eV": 0.2}, "definitions": {"valence_offset_eV": "The film's valence edge less the substrate's.", "conduction_offset_eV": "The film's conduction edge less the substrate's.", "work_of_separation_J_per_m2": "The energy to part the interface into two relaxed slabs, with the film still strained.", "shortest_distance_across_A": "The shortest distance between an atom of the substrate and one of the film.", "interface_dipole_eV": "How far joining raises the film's levels against the substrate's, from where a common vacuum level puts them.", "standard_errors": "Rough allowances for tied endings, a field in a slab, charge in r²SCAN's bands or a semimetal's gap on the k-mesh. They aren't statistical, and leave out the method's own error."}, "search": ["the learned potential PET-MAD, with D3's dispersion, relaxed 32 placings, and has a work of separation of 1.02 J/m² for this one", "BaCu₂O₂ ends, before relaxing and in one cell of its face, in Cu, BaO₂ at 1.3 Å, Cu₂ at 2.5 Å (the cut goes through a plane of Cu₂, and leaves it partly filled, with Cu)", "AgIn₅Se₈(001) is made neutral by a partly filled outer plane, and ends, before relaxing and in 2 cells of its face, in Ag, Se₄ at 1.4 Å, In₄ at 2.9 Å"], "other_endings": [], "bonding": "shortest distance across 2.20 Å (Ag–O, the film's atom first); contacts within 1.17 times their covalent radii and 0.7 Å of both atoms' shortest: Ag–O 1.5 per nm² at 2.20 Å, Se–Cu 6.2 per nm² at 2.29–2.69 Å, Ag–Cu 4.6 per nm² at 2.57–2.63 Å, Se–Ba 3.1 per nm² at 3.29 Å", "structure": {"cell_A": [[5.693, 0.0, 0.0], [0.0, 11.385, 0.0], [0.0, 0.0, 56.0]], "symbols": "Cu O Ba O Cu Cu O Ba O Cu Cu O Ba O Cu Cu O Ba O Cu Cu O Ba O Cu Cu O Ba O Cu Cu O Ba O Cu Cu O Ba O Cu Cu O Ba O Cu Cu O Ba O Cu Cu O Ba O Cu Cu O Ba O Cu Cu O Ba O Cu Cu O Ba O Cu Cu O Ba O Cu Cu O Ba O Cu Ag Se Se Se Se In In In In Se Se Se Se In In Se Se Se Se In In In In Se Se Se Se Ag Ag Se Se Se Se In In In In Se Se Se Se In In Se Se Se Se In In In In Se Se Se Se Ag", "substrate_atoms": 80, "positions_from_the_learned_potential_A": [[5.68, 1.82, 6.95], [5.66, 0.02, 6.93], [2.85, 11.32, 6.89], [2.84, 2.89, 7.31], [4.2, 2.9, 8.5], [1.48, 2.89, 8.5], [5.69, 2.95, 9.57], [5.69, 0.01, 9.53], [2.84, 5.7, 9.61], [2.84, 4.25, 10.75], [2.85, 1.44, 10.77], [2.85, 2.85, 11.97], [0.0, 2.85, 12.07], [5.69, 5.69, 12.17], [1.42, 0.0, 13.32], [4.27, 0.0, 13.32], [2.85, 0.0, 14.47], [2.85, 2.85, 14.58], [5.69, 2.85, 14.68], [0.0, 1.42, 15.83], [0.0, 4.27, 15.83], [0.0, 0.0, 16.98], [2.85, 0.0, 17.08], [2.85, 2.85, 17.19], [4.27, 2.85, 18.34], [1.42, 2.85, 18.34], [0.0, 2.85, 19.49], [0.0, 0.0, 19.59], [2.85, 5.69, 19.69], [2.85, 4.29, 20.89], [2.85, 1.41, 20.88], [2.85, 2.85, 22.02], [5.68, 2.82, 22.22], [0.02, 5.61, 22.09], [1.5, 11.34, 23.13], [4.23, 11.35, 23.14], [2.86, 0.01, 24.31], [2.79, 2.67, 24.73], [0.05, 3.11, 24.68], [0.13, 4.13, 26.16], [5.68, 7.51, 6.95], [5.66, 5.71, 6.93], [2.85, 5.62, 6.89], [2.84, 8.58, 7.31], [4.2, 8.59, 8.5], [1.48, 8.59, 8.5], [5.69, 8.65, 9.57], [5.69, 5.7, 9.53], [2.84, 0.01, 9.61], [2.84, 9.94, 10.75], [2.85, 7.14, 10.77], [2.85, 8.54, 11.97], [0.0, 8.54, 12.07], [5.69, 11.39, 12.17], [1.42, 5.69, 13.32], [4.27, 5.69, 13.32], [2.85, 5.69, 14.47], [2.85, 8.54, 14.58], [5.69, 8.54, 14.68], [0.0, 7.12, 15.83], [0.0, 9.96, 15.83], [0.0, 5.69, 16.98], [2.85, 5.69, 17.08], [2.85, 8.54, 17.19], [4.27, 8.54, 18.34], [1.42, 8.54, 18.34], [0.0, 8.54, 19.49], [0.0, 5.69, 19.59], [2.85, 11.39, 19.69], [2.85, 9.98, 20.87], [2.85, 7.1, 20.88], [2.86, 8.54, 22.01], [0.0, 8.52, 22.14], [0.01, 11.3, 22.09], [1.53, 5.7, 23.13], [4.23, 5.7, 23.16], [2.88, 5.82, 24.33], [2.83, 8.61, 24.69], [5.69, 8.65, 24.71], [0.12, 9.75, 26.19], [2.36, 1.26, 49.11], [4.09, 10.92, 48.9], [0.95, 8.36, 48.96], [3.77, 5.55, 48.96], [0.64, 2.99, 48.9], [5.22, 1.26, 47.33], [2.36, 9.7, 47.37], [5.21, 6.95, 47.42], [2.38, 4.21, 47.37], [1.12, 11.35, 45.66], [3.66, 8.2, 45.64], [1.06, 5.7, 45.64], [3.61, 2.55, 45.67], [5.21, 9.79, 44.31], [5.21, 4.1, 44.31], [3.64, 11.37, 42.95], [1.09, 8.22, 42.95], [3.64, 5.68, 42.95], [1.09, 2.53, 42.95], [2.37, 9.8, 41.24], [5.21, 1.26, 41.24], [2.37, 4.1, 41.24], [5.21, 6.95, 41.24], [0.79, 11.07, 39.69], [3.94, 8.53, 39.69], [0.79, 5.37, 39.69], [3.94, 2.83, 39.69], [2.37, 1.26, 38.28], [2.37, 6.95, 38.28], [3.94, 11.07, 36.88], [0.79, 8.52, 36.88], [3.94, 5.37, 36.88], [0.79, 2.83, 36.88], [5.21, 1.26, 35.33], [2.37, 9.8, 35.33], [5.21, 6.95, 35.33], [2.37, 4.1, 35.33], [1.1, 11.38, 33.61], [3.63, 8.21, 33.61], [1.1, 5.69, 33.61], [3.63, 2.52, 33.61], [5.21, 9.79, 32.28], [5.21, 4.1, 32.28], [3.67, 0.0, 30.86], [1.1, 8.25, 30.85], [3.65, 5.7, 30.89], [1.08, 2.53, 30.86], [2.34, 9.83, 29.18], [5.25, 1.18, 29.14], [2.38, 4.09, 29.22], [5.22, 6.91, 29.2], [1.14, 11.37, 27.47], [4.0, 8.57, 27.72], [1.13, 5.69, 27.56], [4.05, 2.92, 27.72], [0.04, 6.5, 25.2]], "relaxed_positions_A": [[5.68, 1.82, 6.95], [5.66, 0.02, 6.93], [2.85, 11.32, 6.89], [2.84, 2.89, 7.31], [4.2, 2.9, 8.5], [1.48, 2.89, 8.5], [5.69, 2.95, 9.57], [5.69, 0.01, 9.53], [2.84, 5.7, 9.61], [2.84, 4.25, 10.75], [2.85, 1.44, 10.77], [2.85, 2.85, 11.97], [0.0, 2.85, 12.07], [5.69, 5.69, 12.17], [1.42, 0.0, 13.32], [4.27, 0.0, 13.32], [2.85, 0.0, 14.47], [2.85, 2.85, 14.58], [5.69, 2.85, 14.68], [0.0, 1.42, 15.83], [0.0, 4.27, 15.83], [0.0, 0.0, 16.98], [2.85, 0.0, 17.08], [2.85, 2.85, 17.19], [4.27, 2.85, 18.34], [1.42, 2.85, 18.34], [0.0, 2.85, 19.49], [0.0, 0.0, 19.59], [2.85, 5.69, 19.69], [2.85, 4.28, 20.88], [2.85, 1.41, 20.88], [2.85, 2.85, 22.02], [5.69, 2.83, 22.17], [0.01, 5.64, 22.11], [1.5, 11.35, 23.16], [4.24, 11.35, 23.17], [2.87, -0.03, 24.34], [2.84, 2.66, 24.68], [0.1, 3.03, 24.72], [0.2, 4.14, 26.13], [5.68, 7.51, 6.95], [5.66, 5.71, 6.93], [2.85, 5.62, 6.89], [2.84, 8.58, 7.31], [4.2, 8.59, 8.5], [1.48, 8.59, 8.5], [5.69, 8.65, 9.57], [5.69, 5.7, 9.53], [2.84, 0.01, 9.61], [2.84, 9.94, 10.75], [2.85, 7.14, 10.77], [2.85, 8.54, 11.97], [0.0, 8.54, 12.07], [5.69, 11.39, 12.17], [1.42, 5.69, 13.32], [4.27, 5.69, 13.32], [2.85, 5.69, 14.47], [2.85, 8.54, 14.58], [5.69, 8.54, 14.68], [0.0, 7.12, 15.83], [0.0, 9.96, 15.83], [0.0, 5.69, 16.98], [2.85, 5.69, 17.08], [2.85, 8.54, 17.19], [4.27, 8.54, 18.34], [1.42, 8.54, 18.34], [0.0, 8.54, 19.49], [0.0, 5.69, 19.59], [2.85, 11.39, 19.69], [2.85, 9.98, 20.88], [2.84, 7.1, 20.86], [2.85, 8.54, 22.01], [-0.01, 8.53, 22.11], [0.02, 11.34, 22.11], [1.5, 5.69, 23.17], [4.22, 5.69, 23.17], [2.86, 5.78, 24.35], [2.81, 8.59, 24.63], [5.71, 8.66, 24.75], [0.13, 9.78, 26.2], [2.34, 1.27, 49.07], [4.07, 10.92, 48.87], [0.93, 8.37, 48.92], [3.75, 5.56, 48.92], [0.62, 3.0, 48.86], [5.2, 1.27, 47.29], [2.34, 9.7, 47.33], [5.19, 6.96, 47.38], [2.36, 4.21, 47.33], [1.1, 11.36, 45.62], [3.64, 8.2, 45.6], [1.04, 5.71, 45.6], [3.59, 2.55, 45.63], [5.19, 9.8, 44.27], [5.19, 4.11, 44.27], [3.62, 11.37, 42.91], [1.07, 8.23, 42.91], [3.62, 5.68, 42.91], [1.07, 2.53, 42.91], [2.35, 9.8, 41.2], [5.19, 1.26, 41.2], [2.35, 4.11, 41.2], [5.19, 6.95, 41.2], [0.77, 11.07, 39.65], [3.92, 8.53, 39.65], [0.77, 5.38, 39.65], [3.92, 2.84, 39.65], [2.35, 1.26, 38.25], [2.35, 6.95, 38.25], [3.92, 11.07, 36.84], [0.77, 8.53, 36.84], [3.92, 5.38, 36.84], [0.77, 2.83, 36.84], [5.19, 1.26, 35.29], [2.35, 9.8, 35.29], [5.19, 6.95, 35.29], [2.35, 4.11, 35.29], [1.08, 11.38, 33.57], [3.61, 8.22, 33.58], [1.08, 5.69, 33.57], [3.61, 2.52, 33.58], [5.19, 9.8, 32.24], [5.19, 4.11, 32.24], [3.65, 0.01, 30.84], [1.09, 8.26, 30.85], [3.63, 5.7, 30.88], [1.07, 2.52, 30.88], [2.32, 9.83, 29.14], [5.24, 1.19, 29.12], [2.33, 4.08, 29.19], [5.22, 6.89, 29.17], [1.15, 11.41, 27.44], [4.01, 8.58, 27.7], [1.16, 5.73, 27.53], [4.07, 2.96, 27.72], [-0.04, 6.5, 25.15]], "largest_force_eV_per_A": 0.015}, "notes_on_the_results": {"warnings": ["BaCu₂O₂'s bare levels, and so the dipole, are those of its partly filled plane, and may be far from a real surface's. So may the line-up, where the crystals hardly bond.", "AgIn₅Se₈'s bare levels, and so the dipole, are those of its partly filled plane, and may be far from a real surface's. So may the line-up, where the crystals hardly bond.", "In r²SCAN's narrower gaps the two crystals' bands overlap, so charge that passes between them may make the offsets too small.", "The joined cell has rearranged, moving an atom of Ag in AgIn₅Se₈ by 2.6 Å, and another search could end elsewhere.", "The crystals have begun to react or mix, and the values include that. These atoms have lost at least half of their shortest bonds to their own crystal, and are bonded to the other: 1 Ag of AgIn₅Se₈ (from Se to O).", "Alone, the slab of BaCu₂O₂ has rearranged, moving an atom of Cu by 1.2 Å. Its bare levels are that slab's, and the work is measured against it.", "Alone, the slab of AgIn₅Se₈ has rearranged, moving an atom of Ag by 1.2 Å. Its bare levels are that slab's, and the work is measured against it."]}, "run_times": ["structure search with the learned potential PET-MAD and D3 (136 atoms): 234 s on 16 vCPUs (AMD EPYC).", "r²SCAN+rVV10 potentials and edges of a bulk crystal in our DFT code, 2 runs (10 to 14 atoms): 6 to 7 s each on 16 vCPUs (AMD EPYC).", "HSE06 band edges of a bulk crystal in our DFT code, 2 runs (10 to 14 atoms): 7 to 17 s each on 16 vCPUs (AMD EPYC).", "r²SCAN+rVV10 relaxation of a slab in our DFT code, 3 runs (56 to 136 atoms): 83 to 810 s each on 16 vCPUs (AMD EPYC, Intel Xeon).", "r²SCAN+rVV10 single point of a slab in our DFT code, 3 runs (56 to 136 atoms): 51 to 308 s each on 16 vCPUs (AMD EPYC, Intel Xeon)."]}